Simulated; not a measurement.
{"formula": "RhTi6S12", "space_group": "C2/m", "property": "orbital make-up of the electronic states", "method": {"name": "r²SCAN, with Löwdin's projections of the states", "program": "our DFT code", "known_error": "In our tests on 61 crystals, our DFT code and VASP agreed within 0.05 eV on a centre and 1 point on a share nine times in ten, but another choice of orbitals often changes a share by 10 to 60% of itself, and typically moves a centre by 0.1 eV, or by 0.3 for an early metal's d and 0.7 for a metal's p."}, "notes": ["Our DFT code projects the states on free atoms' orbitals, made orthogonal by Löwdin's method, and our own script averages over energy, so counts and shares are approximate.", "A shell's centre is the mean energy of the middle 80% of its filled states, over all its element's atoms, and its marks are the means around their 10% and 90% points. Its count includes its share of the bonds, so a formally empty shell has one too.", "Energies are from the Fermi level, and states are counted down to −12 eV, or −17 for Ti 3d and S 3p. A shell may have gaps between its marks, so its centre is a mean and needn't be a level. Weight in a distant band can pull a mark far out, and the centre too.", "Densities of states are of both spins, and are converged to about 5%, except beside narrow peaks and in dips. Those at the Fermi level are averaged over about 0.1 eV, so beside a steep edge they take in its tail.", "The rest of the states lies in shells that aren't named, such as most elements' outer s, or in no orbital, as between the atoms. Most metals' empty p shells aren't projected on, so their neighbours' counts and shares take in part of that weight."], "values": {"filled_shells": {"Rh 4d": {"electrons_per_atom": 7.9, "centre_eV": -3.0, "lower_mark_eV": -5.6, "upper_mark_eV": -0.9}, "Ti 3d": {"electrons_per_atom": 2.7, "centre_eV": -3.43, "lower_mark_eV": null, "upper_mark_eV": -0.8}, "S 3p": {"electrons_per_atom": 4.5, "centre_eV": -3.65, "lower_mark_eV": -5.6, "upper_mark_eV": -1.7}}, "states_at_the_fermi_level_per_eV_per_atom": 0.29, "mean_states_per_eV_per_atom_in_ranges_from_the_fermi_level": {"−1.5 to 0 eV": 0.33, "−0.3 to 0 eV": 0.34, "0 to 0.3 eV": 0.32, "0 to 1.5 eV": 0.75}, "shares_at_the_fermi_level_percent": {"Ti 3d": 65, "S 3p": 19, "Rh 4d": 10, "the rest": 5}, "states_at_the_fermi_level_per_eV_per_atom_of_its_element": {"Rh 4d": 0.57, "Ti 3d": 0.6, "S 3p": 0.088}}, "structure": {"cell": {"a": 12.867, "b": 10.227, "c": 5.914, "beta": 117.04}, "sites": [["Rh", "2a", 0, 0, 0], ["Ti", "4i", 0.2595, 0, 0.2605], ["Ti", "8j", 0.2498, 0.1666, 0.7454], ["S", "4i", 0.1248, 0, 0.4546], ["S", "4i", 0.3733, 0, 0.0337], ["S", "8j", 0.1245, 0.3316, 0.4573], ["S", "8j", 0.1275, 0.1652, 0.9639]], "relaxed_in": "r²SCAN", "starting_structure": "a guess, made by putting other elements into another crystal's structure, and relaxing or resizing it with learned potentials"}, "ground_state": {"method": "r²SCAN", "program": "our DFT code", "energy_above_hull_meV_per_atom": 1, "magnetic_order": "none"}, "notes_on_the_results": {"notes": ["Part of Ti 3d lies far down, among the s bands, which pull its lower mark down to −8.4 eV, so that isn't given as a value.", "Within 1.5 eV of the Fermi level the density of states, per eV and atom and averaged over about 0.1 eV, is highest (1.70) at the upper end of that range. Within 1.5 eV of the Fermi level it is lowest (0.064) at −0.60 eV."]}, "run_times": {"this_property": ["Our DFT code, r²SCAN single point with density of states (19 atoms, 175 k-points, 1,053-point k-mesh for the density of states): 75 s on 16 vCPUs (AMD EPYC)."]}}